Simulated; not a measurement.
{"title": "Ordered monolayers of R–COOH (R = ethyl) on bare rutile TiO₂(110)", "method": "Plane-wave PAW DFT in VASP 6.6.1, at 0 K with no vibrations. rev-vdW-DF2 relaxed the structures, and r²SCAN+rVV10, optB88-vdW and BEEF-vdW are single points on those. The three vdW-DFs use VASP's recommended PAW datasets at 500 eV, and r²SCAN+rVV10 harder ones at 600 eV. The single points have real-space projectors, a dipole correction and on a metal a finer mesh of k-points than the relaxations. Smearing is Gaussian, of 0.15 eV on a metal and otherwise 0.03, and energies are extrapolated to none. At each density, rigid molecules with extended chains were packed from random starts, the learned potential PET-MAD-S with D3 relaxed and varied the best of those, and DFT relaxed the lowest few. The free molecule is the lowest of up to four conformers, with its chain extended. A second search on the potential began from the lowest arrangements of the heads and their protons that it had found with ethyl tails.", "known_errors": "This kind of calculation missed our marks against measured monolayers, each of which was compared at its measured density, or else at the one with the lowest energy per molecule. For 33 layers the change of work function was off by 0.5 to 0.6 eV (69 to 87%, by the functional), mostly too negative, which is about as poor as guessing one value. Only 8 of those were measured from a clean face, and there rev-vdW-DF2 was off by 0.4 eV (56%). The tilts of 22 were off by 23° (109%), mostly too large. The thicknesses of 13 were off by 18%, and the densities of 18 by 19%, both mostly too small. The energies are unchecked. A second, harder search of 55 random layers found a packing over 0.1 eV lower for 3 of them, by up to 0.3 eV (16%). It moved their changes of work function, which depend strongly on the packing, by about 0.14 eV (12%) on average, and by up to 1.6 eV. Finer k-points moved 16 layers' energies by at most 0.02 eV (0.3% on average). The layer is a perfect crystal with at most three molecules in its cell, on a flat face. So small a cell can space the heads unevenly, which overstates a layer's crowding. A real layer has disordered chains, domains and pinholes, and may rebuild the face, as thiolates do on Cu, Ag and Au by binding adatoms. The search started from the stated form of the head, with acidic protons free to move, so another form may be lower. No barrier to forming the layer, or to its falling apart, was calculated. The energies leave out the entropy that a gas loses on binding, and any solvent, so they don't by themselves say which density forms. ", "face": {"name": "bare rutile TiO₂(110)", "made": "The slab was cut from the bulk crystal, with 3 trilayers, of which the lowest is held. Its back has split water, which stands in for the crystal below. It keeps the lattice constants of r²SCAN+rVV10, and was relaxed again in each layer's own cell.", "caveat": "Binding on this face swings with the number of layers. On the bare slab, split water is bound about 0.1 eV (8%) more strongly than the mean for six and seven layers, and NH₃ within 2% of it. The slab's highest filled level lies in its lower half, about 0.3 eV inside the upper half's gap."}, "molecule": {"formula": "C₃H₆O₂", "smiles": "OC(=O)CC", "R": "ethyl"}, "equation": "R–COOH → RCOO* + H*", "notation": "* marks what is on the face, and a negative energy is downhill from the clean face and the gas. The H* is on one of the face's anions. A tilt is from the face's normal, and the thickness runs from the clean face's highest atom to each molecule's highest, both other than H, and is averaged over the cell's molecules. The change of work function is that of the vacuum level over the face, against that under the slab. It leaves out band bending.", "layers": [{"molecules_per_nm²": 5.23, "area_per_molecule_Å²": 19.1, "molecules_in_the_cell": 2, "k_points": "3×3", "energy_of_the_equation_per_molecule_eV": {"rev-vdW-DF2": -1.46, "r²SCAN+rVV10": -1.59, "optB88-vdW": -1.63, "BEEF-vdW": -1.1}, "energy_per_area_in_rev-vdW-DF2_eV_per_nm²": -7.6, "change_of_work_function_eV": {"rev-vdW-DF2": -2.18, "r²SCAN+rVV10": -2.22, "optB88-vdW": -2.17, "BEEF-vdW": -2.09}, "thickness_Å": 4.3, "each_molecule's_bonds_to_the_face_Å": ["O–Ti 2.05, O–Ti 2.07", "none"], "packings_relaxed_with_the_potential": 476, "DFT's_other_packings_above_it_eV_per_molecule": [0.01, 0.3], "notes_on_the_results": {"doubts": ["Not every molecule has a bond to the face, going by distances.", "Protons moved as it relaxed. In each cell the molecules have given 1 to the face, where by the equation they give 2. The values are of the relaxed structure."]}}, {"molecules_per_nm²": 3.49, "area_per_molecule_Å²": 28.7, "molecules_in_the_cell": 2, "k_points": "2×3", "energy_of_the_equation_per_molecule_eV": {"rev-vdW-DF2": -1.73, "r²SCAN+rVV10": -1.93, "optB88-vdW": -1.9, "BEEF-vdW": -1.27}, "energy_per_area_in_rev-vdW-DF2_eV_per_nm²": -6.0, "change_of_work_function_eV": {"rev-vdW-DF2": -1.89, "r²SCAN+rVV10": -1.94, "optB88-vdW": -1.89, "BEEF-vdW": -1.81}, "thickness_Å": 3.2, "each_molecule's_bonds_to_the_face_Å": ["O–Ti 2.06, O–Ti 2.07", "O–Ti 2.20"], "packings_relaxed_with_the_potential": 435, "DFT's_other_packings_above_it_eV_per_molecule": [0.0, 0.02, 0.23], "notes_on_the_results": {"doubts": ["Protons moved as it relaxed. In each cell the molecules have given 1 to the face, where by the equation they give 2. The values are of the relaxed structure."]}}, {"molecules_per_nm²": 2.61, "area_per_molecule_Å²": 38.3, "molecules_in_the_cell": 1, "k_points": "3×3", "energy_of_the_equation_per_molecule_eV": {"rev-vdW-DF2": -1.83, "r²SCAN+rVV10": -2.09, "optB88-vdW": -2.0, "BEEF-vdW": -1.35}, "energy_per_area_in_rev-vdW-DF2_eV_per_nm²": -4.8, "change_of_work_function_eV": {"rev-vdW-DF2": -1.64, "r²SCAN+rVV10": -1.67, "optB88-vdW": -1.63, "BEEF-vdW": -1.53}, "thickness_Å": 3.4, "each_molecule's_bonds_to_the_face_Å": ["O–Ti 2.06, O–Ti 2.10"], "packings_relaxed_with_the_potential": 164, "DFT's_other_packings_above_it_eV_per_molecule": [0.01, 0.02]}], "between_the_densities": {"molecules_per_nm²_with_the_lowest_energy_per_molecule": {"rev-vdW-DF2": 2.61, "r²SCAN+rVV10": 2.61, "optB88-vdW": 2.61, "BEEF-vdW": 2.61}, "one_density_is_within_0.05_eV_of_the_lowest_in_every_method": true, "energy_of_each_added_molecule_eV": {"from 2.61 to 3.49 per nm²": {"rev-vdW-DF2": -1.4, "r²SCAN+rVV10": -1.5, "optB88-vdW": -1.6, "BEEF-vdW": -1.0}, "from 3.49 to 5.23 per nm²": {"rev-vdW-DF2": -0.9, "r²SCAN+rVV10": -0.9, "optB88-vdW": -1.1, "BEEF-vdW": -0.8}}, "note": "An added molecule's energy is a small difference between two layers, which magnifies their errors several times."}, "structure_of_one_layer": {"molecules_per_nm²": 3.49, "cell_Å": [[-8.591, 1.743, 0.0], [1.449, -6.973, 0.0], [0.0, 0.0, 36.0]], "atoms_Å": ["O -8.49 1.58 1.39 held", "H -6.45 -4.73 1.00 held", "O -4.30 0.87 2.00 held", "H -3.32 -5.46 1.43 held", "Ti -4.76 -3.49 3.27 held", "Ti -1.66 -5.23 3.27 held", "O -1.94 0.15 3.27 held", "O -2.82 -3.64 3.27 held", "O -4.30 0.87 4.54 held", "O -8.57 1.74 5.31", "Ti -4.28 0.86 6.61", "Ti -3.54 -2.62 6.59", "O -2.39 -4.21 6.56", "O -0.89 -6.26 6.55", "O -8.57 1.73 7.89", "O -4.29 0.87 8.54", "Ti -8.59 1.75 9.74", "Ti -1.74 -5.25 9.87", "O -1.94 0.14 9.88", "O -2.78 -3.64 9.78", "O -4.27 0.89 11.09", "O -4.66 -3.65 1.39 held", "H -4.07 -2.98 1.00 held", "O -0.47 -4.36 2.00 held", "H -0.94 -3.72 1.43 held", "Ti -2.38 -1.74 3.27 held", "Ti 0.72 -3.49 3.27 held", "O -6.70 -3.33 3.27 held", "O -0.44 -1.90 3.27 held", "O -0.47 -4.36 4.54 held", "O -4.74 -3.49 5.31", "Ti -0.45 -4.37 6.64", "Ti -1.18 -0.89 6.52", "O -0.01 -2.46 6.55", "O -7.10 -2.78 6.55", "O -4.75 -3.50 7.87", "O -0.43 -4.34 8.54", "Ti -4.76 -3.49 9.81", "Ti -7.82 -1.69 9.83", "O -6.68 -3.33 9.91", "O -0.45 -1.89 9.95", "O -0.42 -4.41 11.16", "O -2.28 -1.90 1.39 held", "H -1.69 -1.24 1.00 held", "O -6.68 -0.87 2.00 held", "H -7.15 -0.23 1.43 held", "Ti 0.00 0.00 3.27 held", "Ti -5.49 0.00 3.27 held", "O -4.32 -1.59 3.27 held", "O -5.20 -5.38 3.27 held", "O -6.68 -0.87 4.54 held", "O -2.37 -1.75 5.32", "Ti -6.66 -0.86 6.59", "Ti -5.92 -4.34 6.52", "O -6.23 1.02 6.55", "O -4.73 -1.04 6.55", "O -2.36 -1.74 7.87", "O -6.69 -0.87 8.54", "Ti -2.39 -1.72 9.81", "Ti -5.46 -0.00 10.01", "O -4.33 -1.59 9.80", "O -5.21 -5.37 9.93", "O -6.70 -0.86 11.11", "O -2.62 -1.97 11.86", "C -3.47 -2.73 12.43", "O -4.43 -3.34 11.83", "C -3.32 -2.95 13.92", "C -4.27 -3.99 14.49", "H -3.46 -1.97 14.40", "H -2.26 -3.22 14.08", "H -4.09 -4.12 15.57", "H -5.31 -3.69 14.35", "H -4.13 -4.97 14.00", "O -7.94 0.13 13.09", "C -8.67 1.21 12.97", "O -8.78 1.90 11.93", "C -9.37 1.59 14.25", "C -10.43 2.68 14.10", "H -8.59 1.90 14.97", "H -9.80 0.67 14.66", "H -10.96 2.83 15.06", "H -9.98 3.65 13.82", "H -11.18 2.41 13.34", "H 0.06 -5.08 11.69", "H -7.44 -0.19 12.22"]}, "run_times": ["rev-vdW-DF2 relaxation of a molecule in VASP, with the learned potential PET-MAD-S choosing the steps, 2 runs (11 atoms): 170 to 171 s each on 32 vCPUs (AMD EPYC, Intel Xeon).", "single points of a molecule in VASP, in rev-vdW-DF2, optB88-vdW, BEEF-vdW (11 atoms): 216 s on 32 vCPUs (AMD EPYC).", "single points of a molecule in VASP, in r²SCAN+rVV10 (11 atoms): 245 s on 32 vCPUs (AMD EPYC).", "search over packings with the learned potential PET-MAD-S and D3, 10 runs (64 to 85 atoms): 537 to 1,411 s each on 32 vCPUs (AMD EPYC, Intel Xeon).", "rev-vdW-DF2 relaxation in VASP, with the learned potential PET-MAD-S choosing the steps, 13 runs (53 to 85 atoms): 354 to 1,733 s each on 32 vCPUs (AMD EPYC, Intel Xeon).", "rev-vdW-DF2 relaxation in VASP, with the learned potential PET-MAD-S choosing the steps, 4 runs (42 atoms): 633 to 1,037 s each on 16 vCPUs (AMD EPYC, Intel Xeon).", "single points in VASP, in rev-vdW-DF2, optB88-vdW, BEEF-vdW, 4 runs (53 to 85 atoms): 439 to 512 s each on 32 vCPUs (AMD EPYC, Intel Xeon).", "single points in VASP, in r²SCAN+rVV10, 6 runs (42 to 85 atoms): 685 to 1,223 s each on 32 vCPUs (AMD EPYC).", "single points in VASP, in rev-vdW-DF2, with spin, 3 runs (53 to 85 atoms): 298 to 1,067 s each on 32 vCPUs (AMD EPYC, Intel Xeon).", "single points in VASP, in rev-vdW-DF2, optB88-vdW, BEEF-vdW, 2 runs (42 atoms): 516 to 570 s each on 16 vCPUs (AMD EPYC).", "search over packings with the learned potential PET-MAD-S and D3, 5 runs (53 atoms): 231 to 356 s each on 16 vCPUs (AMD EPYC, Intel Xeon)."]}